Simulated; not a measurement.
{"formula": "Hf4AlBi2", "space_group": "I4/mcm", "property": "magnetic ground state among collinear orders", "method": {"name": "r²SCAN", "program": "dft", "known_error": "On metals with no moment on V to Ni or in an f shell in our tests, it told rightly whether a magnet has a net moment or is an antiferromagnet in 4 of 7, gave moments to 7 of 18 that have no magnetic order, and made weak magnets' moments several times too large. Its competing phases and elements may have used any of our builds. Put on one zero, their energies agreed within 0.13 meV per atom in nine of ten, but about one magnetic run in fifty ended in another state."}, "notes": ["The moments are spins alone, and a site's is that within a sphere whose radius is about 0.4 of its atom's shortest bond.", "The values with spin–orbit coupling rest on a further run, with no atom moved and the spins started along c. All the others leave it out."], "caution": "Some of these results are doubtful; see the notes after them.", "values": {"magnetic_order": "ferromagnetic", "kind_of_order_is_decided_in_this_method": false, "net_moment_μB_per_formula_unit": 1.94, "magnetisation_T": 0.14, "site_moments_μB": {"Hf": 0.25}, "spin_polarisation_at_fermi_level_percent": -18, "with_spin_orbit": {"sizes_of_spin_moments_μB": {"Hf": 0.24}, "net_spin_moment_μB_per_formula_unit": 1.88}, "without_it_on_the_same_k_points": {"sizes_of_spin_moments_μB": {"Hf": 0.23}, "net_spin_moment_μB_per_formula_unit": 1.85}, "list_of_orders": [{"order": "parallel spins", "energy_meV_per_magnetic_atom": 0}, {"order": "spins opposed in 2/5 of the Hf–Hf pairs at 3.26 Å and all at 4.61 Å", "energy_meV_per_magnetic_atom": 3.5}, {"order": "spins opposed in none of the Hf–Hf pairs at 3.26 Å and all at 4.61 Å (0.2 μB on only half of the Hf)", "energy_meV_per_magnetic_atom": 8.2}, {"order": "no moments", "energy_meV_per_magnetic_atom": 11.0}]}, "structure": {"cell": {"a": 11.053, "c": 5.315}, "sites": [["Hf", "16k", 0.0856, 0.2056, 0], ["Al", "4a", 0, 0, 0.25], ["Bi", "8h", 0.1391, 0.6391, 0]], "relaxed_in": "r²SCAN", "starting_structure": "a guess, made by putting other elements into another crystal's structure, and relaxing or resizing it with learned potentials"}, "ground_state": {"method": "r²SCAN", "program": "dft", "energy_above_hull_meV_per_atom": 12}, "notes_on_the_results": {"notes": ["By their coarse meshes of k-points, the list's energies can be several meV off.", "The polarisation is averaged over about 0.1 eV, and is negative since it favours the minority spin.", "The magnetic order is undecided, since the lowest states are too close to rank with confidence. One of them has opposed spins and no net moment, and the values are for another. DFT often gives a metal weak moments that the real one lacks, so this one's may not be real.", "This is the lowest state found from ten collinear starts. The list's distances and energies, per Hf, are from rougher runs with fewer k-points, on the structure relaxed from parallel spins. With the two compared states relaxed and with the full k-points, the best other state lies 3.1 meV per Hf higher."]}}